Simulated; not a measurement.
{"material": "R-3c Fe₂O₃(01-12) on I4₁/a CaMoO₄(001)", "family": "junctions of semiconductors and insulators", "design": {"substrate": "CaMoO4", "film": "Fe2O3", "fit": 1}, "method": "One abrupt interface between two stoichiometric slabs in vacuum, at 0 K, with the film strained to the substrate. Indices are on the axes of each space group's standard setting. Each crystal was relaxed beforehand in r²SCAN+rVV10 in VASP. The learned potential PET-MAD ranked its faces and endings, and with D3 chose the arrangement, and but for magnetic metals and some other magnets set the film's thinning and inner displacements and each slab's far face, which DFT holds as they are. r²SCAN+rVV10 in our DFT code (PAW, 480 eV, dipole correction) relaxed up to 6 Å on each side of the interface, and the same atoms of each slab alone, for up to three pairs of endings. The values are those of the pair with the highest work of separation less the cost of its two cuts, which is the potential's less what the bare slabs gain in DFT. Band edges are those of the unstrained bulk crystals in HSE06, plus any spin–orbit shift from r²SCAN in VASP, lined up by the atoms' potentials in each slab's middle, and followed to the interface along any field there.", "check_against_measurements": {"summary": "The valence offsets were compared with published measurements on 103 pairs, whatever face was measured, and the conduction offsets on 40, many of them derived from measured gaps. They were 0.91 and 0.93 eV off (root mean square). Half of the valence offsets were within 0.38 eV, but 19 missed by over 1 eV, and the worst by 3.9 eV. Sorted afterwards, those with a face that is said to be made neutral by a partly filled plane, or with a warning of a field, did no better than predicting no change, and those with a gap of over 6 eV were about 1.2 eV off. The work and the dipole are unchecked. About a fifth of the library was added after this comparison: most of its magnets, ordered alloys and semimetals, every crystal of over 24 atoms, and those with Pr, Nd or a noble gas.", "properties": {"valence offset": {"bar": "missed, with a mean error in a change of 0.92 eV, against a bar of 0.35 and 1.76 for predicting no change", "least_change_taken_as_resolved": "0.95 eV"}, "conduction offset": {"bar": "missed, with a mean error in a change of 0.70 eV, against a bar of 0.35 and 1.42 for predicting no change", "least_change_taken_as_resolved": "0.95 eV"}}}, "known_limit": "Our DFT code often warns that a k-mesh, which is shifted off Γ, lacks the crystal's symmetry. For 107 bulk crystals with that warning, the HSE06 gaps were within 0.1 eV of VASP's. Its effect on the slabs is untested.", "warnings": ["HSE06 can miss a magnet's gap by over 1 eV. It makes those of iron(III)'s and chromium(III)'s oxides too wide, and those of manganese(II)'s compounds too narrow.", "Nothing tests how far the two crystals would react in time, or whether this interface could be grown. Other faces, endings or oxygen contents can give very different values."], "substrate": {"formula": "CaMoO4", "space_group": "I4_1/a", "lattice_lengths_A": [5.209, 5.209, 11.305], "face": "(001)", "cells_in_the_ending": 1, "outer_planes_before_relaxing": "O₂, CaMo at 1.0 Å, O₂ at 1.9 Å, O₂ at 2.8 Å", "on_the_relaxed_bare_face": "each element's outermost atom lies at a depth of 0.0 Å for O, 1.0 Å for Mo and 1.0 Å for Ca", "hse06_gap_eV": 4.82, "r2scan_rvv10_gap_without_spin_orbit_coupling_eV": 3.75, "spin_orbit_coupling_included": true, "bare_ionisation_energy_eV": 8.53, "bare_electron_affinity_eV": 3.71}, "film": {"formula": "Fe2O3", "space_group": "R-3c", "lattice_lengths_A": [4.993, 4.993, 13.698], "face": "(01-12)", "cells_in_the_ending": 1, "outer_planes_before_relaxing": "O₂, Fe₂ at 0.4 Å, O₂ at 1.1 Å, Fe₂ at 1.9 Å", "on_the_relaxed_bare_face": "each element's outermost atom lies at a depth of 0.0 Å for O and 0.4 Å for Fe", "space_group_note": "The group is that without the spins. The cell was relaxed in a magnetic order of lower symmetry.", "note": "The lattice lengths are the unstrained crystal's, and the bare levels the strained film's.", "hse06_gap_eV": 3.44, "r2scan_rvv10_gap_without_spin_orbit_coupling_eV": 1.54, "spin_orbit_coupling_included": false, "bare_ionisation_energy_eV": 6.92, "bare_electron_affinity_eV": 3.48}, "fit": "1 cell of Fe₂O₃(01-12) on 1 of CaMoO₄(001), with [01-1-1] along [100], in 27.1 Å² and 102 atoms; the film is strained by +4.3% and −3.5% in the plane and +0.1% along its normal", "values": {"valence_offset_eV": 1.97, "conduction_offset_eV": 0.59, "work_of_separation_J_per_m2": 1.43, "shortest_distance_across_A": 2.03, "interface_dipole_eV": 0.36, "alignment": "staggered (type II), with the lower conduction edge in CaMoO₄ and the higher valence edge in Fe₂O₃"}, "standard_errors": {}, "definitions": {"valence_offset_eV": "The film's valence edge less the substrate's.", "conduction_offset_eV": "The film's conduction edge less the substrate's.", "work_of_separation_J_per_m2": "The energy to part the interface into two relaxed slabs, with the film still strained.", "shortest_distance_across_A": "The shortest distance between an atom of the substrate and one of the film.", "interface_dipole_eV": "How far joining raises the film's levels against the substrate's, from where a common vacuum level puts them."}, "search": ["the learned potential PET-MAD, with D3's dispersion, relaxed 32 placings, and has a work of separation of 1.55 J/m² for this one", "CaMoO₄ ends, before relaxing and in one cell of its face, in O₂, CaMo at 1.0 Å, O₂ at 1.9 Å, O₂ at 2.8 Å", "Fe₂O₃ ends, before relaxing and in one cell of its face, in O₂, Fe₂ at 0.4 Å, O₂ at 1.1 Å, Fe₂ at 1.9 Å", "the potential has no spin, and was given Ga in place of Fe"], "other_endings": [], "bonding": "shortest distance across 2.03 Å (Fe–O, the film's atom first); contacts within 1.17 times their covalent radii and 0.7 Å of both atoms' shortest: Fe–O 7.4 per nm² at 2.03 Å, O–Ca 7.4 per nm² at 2.39–2.81 Å", "magnetism": ["bulk Fe₂O₃ is antiferromagnetic, with 3.9 µB on Fe, which came lowest from 10 collinear starts in VASP's r²SCAN before it was relaxed, by 102 meV for each magnetic atom; longer and non-collinear orders weren't tried, and the real crystal's may differ", "in our DFT code's spheres, which differ from VASP's, its magnetic atoms nearest the interface have 3.7 µB on Fe, against 3.5 µB on Fe at the bare face; inside the slab they have 3.7 µB on Fe", "Fe₂O₃'s cells are counted as magnetic ones, and its slab's moments needn't cancel", "with spins started as in the bulk, the joined cell has 0.0 µB, and its parts 0.0"], "moments_of_the_structures_atoms_bohr_magnetons": [0.0, 0.0, -0.0, -0.0, 0.0, 0.0, 0.0, 0.0, -0.0, -0.0, 0.0, 0.0, 0.0, 0.0, -0.0, -0.0, 0.0, 0.0, 0.0, 0.0, -0.0, -0.0, 0.0, 0.0, 0.0, 0.0, -0.0, -0.0, 0.0, -0.0, -0.0, 0.0, -0.0, -0.0, 0.0, -0.0, 0.0, -0.0, -0.0, 0.0, -0.02, 0.02, 0.16, -0.16, 3.55, -3.54, -0.03, 0.04, 3.7, -3.7, 0.04, -0.04, -0.01, 0.01, 3.65, -3.66, -0.0, -0.0, 3.68, -3.69, -0.02, 0.02, -0.02, 0.02, 3.68, -3.69, -0.01, -0.0, 3.68, -3.69, -0.02, 0.02, -0.02, 0.02, 3.68, -3.69, -0.01, -0.01, 3.68, -3.69, -0.02, 0.02, -0.02, 0.03, 3.7, -3.68, -0.0, -0.01, 3.68, -3.68, -0.02, 0.0, 0.02, -0.01, 3.68, -3.67, -0.01, 0.03, 3.67, -3.66, 0.13, -0.14], "structure": {"cell_A": [[5.209, 0.0, 0.0], [0.0, 5.209, 0.0], [0.0, 0.0, 53.76]], "symbols": "O O Ca Mo O O O O Ca Mo O O O O Ca Mo O O O O Ca Mo O O O O Ca Mo O O O O Ca Mo O O O O Ca Mo O O O O Fe Fe O O Fe Fe O O O O Fe Fe O O Fe Fe O O O O Fe Fe O O Fe Fe O O O O Fe Fe O O Fe Fe O O O O Fe Fe O O Fe Fe O O O O Fe Fe O O Fe Fe O O", "substrate_atoms": 42, "positions_from_the_learned_potential_A": [[0.88, 4.06, 6.6], [4.33, 1.16, 6.6], [2.6, 2.6, 7.63], [5.21, 0.0, 7.58], [3.92, 4.32, 8.48], [1.28, 0.89, 8.48], [1.26, 3.45, 9.42], [3.96, 1.76, 9.42], [2.6, 0.0, 10.36], [5.21, 2.6, 10.36], [4.41, 3.85, 11.33], [0.8, 1.36, 11.33], [3.4, 1.34, 12.24], [1.81, 3.87, 12.24], [0.0, 0.0, 13.21], [2.6, 2.6, 13.21], [1.34, 1.81, 14.18], [3.87, 3.4, 14.18], [3.87, 0.8, 15.07], [1.34, 4.41, 15.07], [0.0, 2.6, 16.03], [2.6, 0.0, 16.03], [1.81, 1.26, 17.0], [3.4, 3.95, 17.0], [0.8, 3.95, 17.89], [4.41, 1.26, 17.89], [2.6, 2.6, 18.86], [0.0, 0.0, 18.86], [3.95, 4.41, 19.83], [1.26, 0.8, 19.83], [1.26, 3.41, 20.76], [3.96, 1.8, 20.74], [2.6, 5.21, 21.67], [5.21, 2.6, 21.72], [4.38, 3.85, 22.68], [0.84, 1.38, 22.7], [3.45, 1.31, 23.49], [1.79, 3.93, 23.59], [5.19, 0.01, 24.64], [2.63, 2.59, 24.41], [1.44, 1.77, 25.42], [3.93, 3.28, 25.39], [4.05, 1.85, 47.16], [1.45, 3.03, 47.15], [3.22, 3.48, 46.71], [0.62, 1.4, 46.71], [1.93, 0.18, 46.16], [4.53, 4.69, 46.15], [3.44, 1.06, 45.37], [0.84, 3.82, 45.36], [2.7, 2.92, 44.92], [0.1, 1.96, 44.93], [0.99, 4.55, 43.58], [3.59, 0.34, 43.58], [0.26, 1.13, 43.22], [2.88, 3.74, 43.21], [4.33, 2.73, 42.5], [1.67, 2.14, 42.47], [0.51, 3.77, 41.71], [3.1, 1.13, 41.71], [4.95, 0.33, 41.35], [2.39, 4.5, 41.37], [3.27, 1.94, 39.96], [0.62, 2.98, 39.94], [2.5, 3.71, 39.6], [5.12, 1.14, 39.6], [1.34, 0.13, 38.84], [3.89, 4.75, 38.81], [2.73, 1.16, 38.05], [0.12, 3.73, 38.05], [1.97, 2.94, 37.69], [4.61, 1.9, 37.71], [0.28, 4.54, 36.3], [2.85, 0.37, 36.28], [4.73, 1.11, 35.95], [2.14, 3.75, 35.94], [3.57, 2.73, 35.18], [0.91, 2.14, 35.15], [4.96, 3.77, 34.39], [2.35, 1.13, 34.39], [4.2, 0.33, 34.03], [1.63, 4.5, 34.05], [2.51, 1.94, 32.64], [5.08, 2.98, 32.62], [1.75, 3.71, 32.29], [4.36, 1.14, 32.28], [0.58, 0.12, 31.56], [3.17, 4.76, 31.55], [1.99, 1.15, 30.79], [4.58, 3.72, 30.8], [1.27, 2.95, 30.45], [3.87, 1.91, 30.44], [4.76, 4.54, 29.08], [2.13, 0.34, 29.07], [4.04, 1.16, 28.66], [1.4, 3.74, 28.67], [2.84, 2.75, 27.93], [0.26, 2.19, 27.92], [4.25, 3.86, 27.28], [1.69, 1.03, 27.27], [3.51, 0.39, 26.88], [0.83, 4.58, 26.8]], "relaxed_positions_A": [[0.88, 4.06, 6.6], [4.33, 1.16, 6.6], [2.6, 2.6, 7.63], [5.21, 0.0, 7.58], [3.92, 4.32, 8.48], [1.28, 0.89, 8.48], [1.26, 3.45, 9.42], [3.96, 1.76, 9.42], [2.6, 0.0, 10.36], [5.21, 2.6, 10.36], [4.41, 3.85, 11.33], [0.8, 1.36, 11.33], [3.4, 1.34, 12.24], [1.81, 3.87, 12.24], [0.0, 0.0, 13.21], [2.6, 2.6, 13.21], [1.34, 1.81, 14.18], [3.87, 3.4, 14.18], [3.87, 0.8, 15.07], [1.34, 4.41, 15.07], [0.0, 2.6, 16.03], [2.6, 0.0, 16.03], [1.81, 1.26, 17.0], [3.4, 3.95, 17.0], [0.8, 3.95, 17.89], [4.41, 1.26, 17.89], [2.6, 2.6, 18.86], [0.0, 0.0, 18.86], [3.95, 4.41, 19.83], [1.26, 0.8, 19.83], [1.25, 3.41, 20.73], [3.97, 1.8, 20.71], [2.6, 5.21, 21.68], [5.2, 2.6, 21.7], [4.38, 3.85, 22.66], [0.85, 1.39, 22.68], [3.46, 1.3, 23.46], [1.78, 3.94, 23.56], [5.18, 0.01, 24.61], [2.62, 2.59, 24.37], [1.43, 1.78, 25.39], [3.9, 3.29, 25.36], [4.07, 1.86, 47.23], [1.47, 3.03, 47.23], [3.24, 3.48, 46.78], [0.64, 1.41, 46.79], [1.95, 0.19, 46.23], [4.55, 4.7, 46.23], [3.46, 1.06, 45.45], [0.86, 3.82, 45.44], [2.72, 2.92, 45.0], [0.12, 1.96, 45.01], [1.01, 4.55, 43.66], [3.61, 0.34, 43.66], [0.27, 1.14, 43.3], [2.9, 3.75, 43.29], [4.34, 2.74, 42.58], [1.68, 2.14, 42.54], [0.53, 3.77, 41.78], [3.12, 1.13, 41.79], [4.97, 0.34, 41.43], [2.4, 4.51, 41.45], [3.28, 1.94, 40.03], [0.64, 2.98, 40.02], [2.52, 3.71, 39.68], [5.14, 1.14, 39.68], [1.36, 0.13, 38.92], [3.91, 4.75, 38.88], [2.75, 1.16, 38.12], [0.14, 3.74, 38.13], [1.99, 2.94, 37.77], [4.63, 1.9, 37.79], [0.3, 4.54, 36.37], [2.87, 0.38, 36.36], [4.75, 1.11, 36.02], [2.15, 3.75, 36.02], [3.59, 2.74, 35.26], [0.93, 2.14, 35.22], [4.98, 3.77, 34.47], [2.36, 1.13, 34.47], [4.21, 0.34, 34.11], [1.65, 4.51, 34.13], [2.53, 1.94, 32.72], [5.09, 2.98, 32.7], [1.76, 3.71, 32.36], [4.38, 1.14, 32.36], [0.58, 0.12, 31.6], [3.17, 4.77, 31.59], [1.99, 1.14, 30.81], [4.58, 3.73, 30.83], [1.29, 2.94, 30.47], [3.9, 1.93, 30.46], [4.72, 4.56, 29.1], [2.1, 0.32, 29.08], [4.06, 1.18, 28.68], [1.42, 3.7, 28.7], [2.86, 2.74, 27.94], [0.27, 2.19, 27.92], [4.26, 3.88, 27.28], [1.71, 1.0, 27.25], [3.51, 0.38, 26.84], [0.83, 4.6, 26.76]], "largest_force_eV_per_A": 0.065}, "run_times": ["structure search with the learned potential PET-MAD and D3 (102 atoms): 190 s on 16 vCPUs (AMD EPYC).", "r²SCAN+rVV10 potentials and edges of a bulk crystal in our DFT code, 2 runs (10 to 12 atoms): 6 to 8 s each on 16 vCPUs (AMD EPYC).", "HSE06 band edges of a bulk crystal in our DFT code, 2 runs (10 to 12 atoms): 10 to 16 s each on 16 vCPUs (AMD EPYC).", "r²SCAN+rVV10 relaxation of a slab in our DFT code, 3 runs (42 to 102 atoms): 29 to 626 s each on 16 vCPUs (AMD EPYC, Intel Xeon).", "r²SCAN+rVV10 single point of a slab in our DFT code, 3 runs (42 to 102 atoms): 30 to 472 s each on 16 vCPUs (Intel Xeon)."]}